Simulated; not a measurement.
{"material": "Cmc2₁ MoP₂(010) on Pca2₁ ZrO₂(100)", "family": "metals on semiconductors and insulators", "design": {"substrate": "ZrO2 Pca2_1", "film": "MoP2", "fit": 1}, "method": "One abrupt interface between two stoichiometric slabs in vacuum, at 0 K, with the film strained to the substrate. Indices are on the axes of each space group's standard setting. Each crystal was relaxed beforehand in r²SCAN+rVV10 in VASP. The learned potential PET-MAD ranked its faces and endings, and with D3 chose the arrangement, and but for magnetic metals and some other magnets set the film's thinning and inner displacements and each slab's far face, which DFT holds as they are. r²SCAN+rVV10 in our DFT code (PAW, 480 eV, dipole correction) relaxed up to 6 Å on each side of the interface, and the same atoms of each slab alone, for up to three pairs of endings. The values are those of the pair with the highest work of separation less the cost of its two cuts, which is the potential's less what the bare slabs gain in DFT. Band edges are those of the unstrained bulk crystals in HSE06, plus any spin–orbit shift from r²SCAN in VASP, lined up by the atoms' potentials in each slab's middle, and followed to the interface along any field there.", "check_against_measurements": {"summary": "The barriers were compared with published measurements on 249 pairs, whatever face was measured and with a pair's two barriers related by its measured gap, and were 0.45 eV off for electrons and 0.53 for holes (root mean square), with the largest misses on wide gaps. Their differences between two substrates under one metal beat predicting none, though for electrons only narrowly without the gaps of over 5 eV, but those between two metals on one substrate didn't: they were 0.44 eV off against 0.38, though 70% of those measured at 0.2 eV or more had the right sign. The works were compared with those of 62 pairs, mostly from liquid drops on ceramics or glass and then raised by 28% (the median by which the solid metals' calculated surface energies exceed their liquids' measured surface tensions), and were 0.76 J/m² too high on average, most of all on nitrides, SiC and diamond, and their differences were worse than predicting none (1.04 against 0.54 J/m²). The dipole is unchecked. Where two metals' barriers were calculated to differ by 0.65 eV or more, the measured difference was typically a third of that, so a ranking of metals is the calculation's, and may not hold in real contacts. The 25 electron barriers that were calculated at 0.6 eV or less, with 1.5 eV or more for holes, were 0.5 eV too low on average. About a fifth of the library was added after this comparison: most of its magnets, ordered alloys and semimetals, every crystal of over 24 atoms, and those with Pr, Nd or a noble gas. Eleven electron barriers with those metals, seven of them Cr's, were then 0.77 eV off, or 0.43 without Cr on BN, which was 2.2 eV too low. Three more were stopped unfinished.", "properties": {"electron barrier": {"bar": "missed, with an error in a change of substrate of 0.63 eV, against a bar of 0.40 and 1.31 for predicting no change", "least_change_taken_as_resolved": "0.65 eV"}, "hole barrier": {"bar": "missed, with an error in a change of substrate of 0.80 eV, against a bar of 0.40 and 1.71 for predicting no change", "least_change_taken_as_resolved": "0.8 eV"}}, "failed": {"a barrier's change between two metals on one substrate": "an error of 0.44 eV, against a bar of 0.40 and 0.38 for predicting no change", "work of separation": "an error in a change of 1.04 J/m², against a bar of 0.45 and 0.54 for predicting no change"}}, "known_limit": "Against measurements of liquid metals on crystals with a gap, this method's works of separation did worse than predicting no change. They are those of ideal, clean faces, and can be many times the measured ones, above all on diamond, SiC and nitrides.", "warnings": ["Nothing tests how far the two crystals would react in time, or whether this interface could be grown. Other faces, endings or oxygen contents can give very different values."], "caution": "Some of these results are doubtful; see the notes after them.", "substrate": {"formula": "ZrO2", "space_group": "Pca2_1", "lattice_lengths_A": [5.272, 5.064, 5.085], "face": "(100)", "cells_in_the_ending": 1, "outer_planes_before_relaxing": "O, O at 0.5 Å, Zr at 1.1 Å, Zr at 1.4 Å (the cut goes through a plane of O₂, and leaves it partly filled, with O)", "on_the_relaxed_bare_face": "each element's outermost atom lies at a depth of 0.0 Å for O and 0.9 Å for Zr", "hse06_gap_eV": 5.5, "r2scan_rvv10_gap_without_spin_orbit_coupling_eV": 4.39, "spin_orbit_coupling_included": true, "bare_ionisation_energy_eV": 8.54, "bare_electron_affinity_eV": 3.04}, "film": {"formula": "MoP2", "space_group": "Cmc2_1", "lattice_lengths_A": [3.156, 11.183, 4.99], "face": "(010)", "cells_in_the_ending": 1, "outer_planes_before_relaxing": "P, MoP at 1.3 Å", "on_the_relaxed_bare_face": "each element's outermost atom lies at a depth of 0.0 Å for P and 1.3 Å for Mo", "note": "The lattice lengths are the unstrained crystal's, and the bare levels the strained film's.", "bare_work_function_eV": 4.94}, "fit": "5 cells of MoP₂(010) on 3 of ZrO₂(100), with [001] along [010], in 77.3 Å² and 216 atoms; the film is strained by +1.5% and −3.3% in the plane and +0.7% along its normal", "values": {"electron_barrier_eV": 0.89, "hole_barrier_eV": 4.61, "work_of_separation_J_per_m2": 0.69, "shortest_distance_across_A": 1.63, "interface_dipole_eV": 1.01}, "standard_errors": {}, "definitions": {"electron_barrier_eV": "The substrate's conduction edge less the Fermi level.", "hole_barrier_eV": "The Fermi level less the substrate's valence edge.", "work_of_separation_J_per_m2": "The energy to part the interface into two relaxed slabs, with the film still strained.", "shortest_distance_across_A": "The shortest distance between an atom of the substrate and one of the film.", "interface_dipole_eV": "How far joining raises the film's levels against the substrate's, from where a common vacuum level puts them."}, "search": ["the learned potential PET-MAD, with D3's dispersion, relaxed 32 placings, and has a work of separation of 0.96 J/m² for this one", "ZrO₂ ends, before relaxing and in one cell of its face, in O, O at 0.5 Å, Zr at 1.1 Å, Zr at 1.4 Å (the cut goes through a plane of O₂, and leaves it partly filled, with O)", "MoP₂ ends, before relaxing and in one cell of its face, in P, MoP at 1.3 Å"], "other_endings": [], "bonding": "shortest distance across 1.63 Å (P–O, the film's atom first); contacts within 1.17 times their covalent radii and 0.7 Å of both atoms' shortest: P–O 3.9 per nm² at 1.63–1.67 Å, P–Zr 3.9 per nm² at 2.64–2.91 Å, Mo–Zr 1.3 per nm² at 3.38 Å", "structure": {"cell_A": [[5.064, 0.0, 0.0], [0.0, 15.256, 0.0], [0.0, 0.0, 50.4]], "symbols": "O O Zr Zr O O O O Zr Zr O O O O Zr Zr O O O O Zr Zr O O O O Zr Zr O O O O Zr Zr O O O O Zr Zr O O O O Zr Zr O O O O Zr Zr O O O O Zr Zr O O O O Zr Zr O O O O Zr Zr O O O O Zr Zr O O O O Zr Zr O O O O Zr Zr O O O O Zr Zr O O O O Zr Zr O O O O Zr Zr O O O O Zr Zr O O O O Zr Zr O O O O Zr Zr O O P Mo P P Mo P P Mo P P Mo P P Mo P P Mo P P Mo P P Mo P P Mo P P Mo P P Mo P P Mo P P Mo P P Mo P P Mo P P Mo P P Mo P P Mo P P Mo P P Mo P P Mo P P Mo P P Mo P P Mo P P Mo P P Mo P P Mo P P Mo P P Mo P P Mo P", "substrate_atoms": 126, "positions_from_the_learned_potential_A": [[0.03, 3.84, 7.62], [2.51, 1.14, 7.8], [1.22, 2.55, 8.57], [3.83, 15.21, 8.73], [2.74, 3.48, 9.42], [0.1, 1.27, 9.68], [0.11, 3.8, 10.22], [2.77, 0.86, 10.55], [3.85, 2.54, 11.17], [1.19, 15.24, 11.45], [2.21, 3.31, 12.05], [4.89, 1.26, 12.47], [4.88, 3.8, 12.79], [2.17, 0.71, 13.26], [1.18, 2.55, 13.8], [3.88, 0.01, 14.12], [2.89, 3.25, 14.66], [0.19, 1.27, 15.18], [0.19, 3.81, 15.37], [2.89, 0.71, 15.9], [3.88, 2.55, 16.43], [1.18, 0.01, 16.76], [2.17, 3.25, 17.29], [4.87, 1.27, 17.82], [4.87, 3.81, 18.0], [2.17, 0.71, 18.53], [1.18, 2.55, 19.07], [3.88, 0.01, 19.39], [2.89, 3.25, 19.93], [0.19, 1.26, 20.47], [0.23, 3.81, 20.66], [2.85, 0.78, 21.21], [3.95, 2.51, 21.65], [1.19, 15.23, 22.01], [2.48, 3.56, 22.73], [4.97, 1.26, 23.06], [5.03, 3.78, 23.23], [2.31, 0.9, 23.87], [1.34, 2.58, 24.25], [3.92, 0.02, 24.73], [2.56, 3.62, 25.42], [4.96, 1.91, 25.59], [0.03, 8.92, 7.62], [2.51, 6.23, 7.8], [1.22, 7.64, 8.57], [3.83, 5.04, 8.73], [2.74, 8.57, 9.42], [0.1, 6.35, 9.68], [0.11, 8.89, 10.22], [2.77, 5.95, 10.55], [3.85, 7.63, 11.17], [1.19, 5.06, 11.45], [2.21, 8.4, 12.05], [4.89, 6.35, 12.47], [4.88, 8.89, 12.79], [2.17, 5.79, 13.26], [1.18, 7.64, 13.8], [3.88, 5.09, 14.12], [2.89, 8.34, 14.66], [0.19, 6.36, 15.18], [0.19, 8.9, 15.37], [2.89, 5.79, 15.9], [3.88, 7.64, 16.43], [1.18, 5.09, 16.76], [2.17, 8.34, 17.29], [4.87, 6.36, 17.82], [4.87, 8.9, 18.0], [2.17, 5.79, 18.53], [1.18, 7.64, 19.07], [3.88, 5.09, 19.39], [2.89, 8.34, 19.93], [0.15, 6.38, 20.47], [0.15, 8.91, 20.73], [2.84, 5.87, 21.16], [3.78, 7.68, 21.72], [1.13, 5.21, 21.96], [2.11, 8.39, 22.63], [4.79, 6.36, 23.05], [4.81, 8.89, 23.48], [2.12, 5.97, 23.78], [1.03, 7.55, 24.46], [3.64, 4.84, 24.27], [2.49, 8.56, 25.24], [0.05, 5.61, 25.57], [0.03, 14.01, 7.62], [2.51, 11.32, 7.8], [1.22, 12.73, 8.57], [3.83, 10.12, 8.73], [2.74, 13.66, 9.42], [0.1, 11.44, 9.68], [0.11, 13.97, 10.22], [2.77, 11.03, 10.55], [3.85, 12.71, 11.17], [1.19, 10.15, 11.45], [2.21, 13.48, 12.05], [4.89, 11.43, 12.47], [4.88, 13.97, 12.79], [2.17, 10.88, 13.26], [1.18, 12.72, 13.8], [3.88, 10.18, 14.12], [2.89, 13.42, 14.66], [0.19, 11.44, 15.18], [0.19, 13.98, 15.37], [2.89, 10.88, 15.9], [3.88, 12.72, 16.43], [1.18, 10.18, 16.76], [2.17, 13.42, 17.29], [4.87, 11.44, 17.82], [4.87, 13.98, 18.0], [2.17, 10.88, 18.53], [1.18, 12.72, 19.07], [3.88, 10.18, 19.39], [2.89, 13.42, 19.93], [0.17, 11.45, 20.47], [0.17, 13.99, 20.73], [2.84, 10.89, 21.22], [3.87, 12.67, 21.72], [1.15, 10.18, 22.06], [2.22, 13.49, 22.6], [4.93, 11.46, 23.08], [4.92, 14.02, 23.47], [2.26, 11.02, 23.91], [1.26, 12.74, 24.36], [3.75, 10.04, 24.77], [2.65, 13.8, 25.23], [0.03, 11.5, 25.66], [2.34, 2.27, 42.78], [0.9, 0.75, 41.42], [4.02, 2.27, 41.37], [1.48, 2.27, 39.66], [3.43, 0.75, 39.43], [4.94, 2.27, 38.23], [2.44, 0.74, 37.13], [0.9, 2.28, 35.93], [4.03, 0.77, 35.67], [1.5, 3.82, 34.08], [3.43, 2.29, 33.82], [4.97, 0.74, 32.62], [2.41, 2.29, 31.52], [0.89, 0.75, 30.32], [4.03, 2.29, 30.09], [1.57, 2.23, 28.41], [3.43, 3.81, 28.3], [4.82, 2.18, 27.22], [2.34, 5.32, 42.78], [0.9, 3.8, 41.42], [4.02, 5.32, 41.37], [1.48, 5.32, 39.66], [3.43, 3.8, 39.43], [4.94, 5.32, 38.23], [2.44, 3.79, 37.13], [0.9, 5.33, 35.93], [4.03, 3.82, 35.67], [1.5, 6.87, 34.08], [3.43, 5.34, 33.82], [4.97, 3.79, 32.62], [2.41, 5.32, 31.51], [0.89, 3.8, 30.27], [4.03, 5.32, 30.09], [1.57, 5.37, 28.42], [3.42, 6.88, 28.37], [4.85, 5.42, 27.19], [2.34, 8.37, 42.78], [0.9, 6.85, 41.42], [4.02, 8.37, 41.37], [1.48, 8.37, 39.66], [3.43, 6.85, 39.43], [4.94, 8.37, 38.23], [2.44, 6.84, 37.13], [0.9, 8.39, 35.93], [4.03, 6.87, 35.67], [1.5, 9.92, 34.08], [3.43, 8.39, 33.82], [4.97, 6.84, 32.62], [2.41, 8.38, 31.52], [0.89, 6.86, 30.3], [4.03, 8.39, 30.11], [1.48, 8.4, 28.35], [3.44, 9.9, 28.32], [4.84, 8.33, 26.93], [2.34, 11.42, 42.78], [0.9, 9.9, 41.42], [4.02, 11.42, 41.37], [1.48, 11.43, 39.66], [3.43, 9.9, 39.43], [4.94, 11.43, 38.23], [2.44, 9.89, 37.13], [0.9, 11.44, 35.93], [4.03, 9.92, 35.67], [1.5, 12.97, 34.08], [3.43, 11.44, 33.82], [4.97, 9.89, 32.62], [2.41, 11.42, 31.54], [0.9, 9.9, 30.3], [4.04, 11.4, 30.13], [1.6, 11.42, 28.44], [3.43, 12.97, 28.42], [4.85, 11.49, 27.29], [2.34, 14.47, 42.78], [0.9, 12.95, 41.42], [4.02, 14.48, 41.37], [1.48, 14.48, 39.66], [3.43, 12.95, 39.43], [4.94, 14.48, 38.23], [2.44, 12.94, 37.13], [0.9, 14.49, 35.93], [4.03, 12.97, 35.67], [1.5, 0.77, 34.08], [3.43, 14.49, 33.82], [4.97, 12.94, 32.62], [2.4, 14.48, 31.54], [0.89, 12.95, 30.32], [4.04, 14.47, 30.17], [1.5, 14.49, 28.42], [3.43, 0.7, 28.38], [4.87, 14.39, 27.04]], "relaxed_positions_A": [[0.03, 3.84, 7.62], [2.51, 1.14, 7.8], [1.22, 2.55, 8.57], [3.83, 15.21, 8.73], [2.74, 3.48, 9.42], [0.1, 1.27, 9.68], [0.11, 3.8, 10.22], [2.77, 0.86, 10.55], [3.85, 2.54, 11.17], [1.19, 15.24, 11.45], [2.21, 3.31, 12.05], [4.89, 1.26, 12.47], [4.88, 3.8, 12.79], [2.17, 0.71, 13.26], [1.18, 2.55, 13.8], [3.88, 0.01, 14.12], [2.89, 3.25, 14.66], [0.19, 1.27, 15.18], [0.19, 3.81, 15.37], [2.89, 0.71, 15.9], [3.88, 2.55, 16.43], [1.18, 0.01, 16.76], [2.17, 3.25, 17.29], [4.87, 1.27, 17.82], [4.87, 3.81, 18.0], [2.17, 0.71, 18.53], [1.18, 2.55, 19.07], [3.88, 0.01, 19.39], [2.89, 3.25, 19.93], [0.2, 1.26, 20.42], [0.23, 3.81, 20.65], [2.86, 0.77, 21.16], [3.95, 2.51, 21.67], [1.21, 15.21, 22.03], [2.43, 3.52, 22.67], [4.97, 1.26, 23.01], [4.99, 3.79, 23.26], [2.31, 0.84, 23.8], [1.34, 2.53, 24.2], [3.88, -0.01, 24.78], [2.55, 3.53, 25.39], [5.0, 1.9, 25.57], [0.03, 8.92, 7.62], [2.51, 6.23, 7.8], [1.22, 7.64, 8.57], [3.83, 5.04, 8.73], [2.74, 8.57, 9.42], [0.1, 6.35, 9.68], [0.11, 8.89, 10.22], [2.77, 5.95, 10.55], [3.85, 7.63, 11.17], [1.19, 5.06, 11.45], [2.21, 8.4, 12.05], [4.89, 6.35, 12.47], [4.88, 8.89, 12.79], [2.17, 5.79, 13.26], [1.18, 7.64, 13.8], [3.88, 5.09, 14.12], [2.89, 8.34, 14.66], [0.19, 6.36, 15.18], [0.19, 8.9, 15.37], [2.89, 5.79, 15.9], [3.88, 7.64, 16.43], [1.18, 5.09, 16.76], [2.17, 8.34, 17.29], [4.87, 6.36, 17.82], [4.87, 8.9, 18.0], [2.17, 5.79, 18.53], [1.18, 7.64, 19.07], [3.88, 5.09, 19.39], [2.89, 8.34, 19.93], [0.18, 6.36, 20.43], [0.16, 8.92, 20.72], [2.86, 5.86, 21.13], [3.81, 7.67, 21.75], [1.16, 5.19, 21.99], [2.13, 8.37, 22.6], [4.83, 6.36, 23.02], [4.84, 8.91, 23.49], [2.19, 5.94, 23.74], [1.03, 7.52, 24.47], [3.65, 4.84, 24.43], [2.52, 8.47, 25.25], [0.2, 5.64, 25.52], [0.03, 14.01, 7.62], [2.51, 11.32, 7.8], [1.22, 12.73, 8.57], [3.83, 10.12, 8.73], [2.74, 13.66, 9.42], [0.1, 11.44, 9.68], [0.11, 13.97, 10.22], [2.77, 11.03, 10.55], [3.85, 12.71, 11.17], [1.19, 10.15, 11.45], [2.21, 13.48, 12.05], [4.89, 11.43, 12.47], [4.88, 13.97, 12.79], [2.17, 10.88, 13.26], [1.18, 12.72, 13.8], [3.88, 10.18, 14.12], [2.89, 13.42, 14.66], [0.19, 11.44, 15.18], [0.19, 13.98, 15.37], [2.89, 10.88, 15.9], [3.88, 12.72, 16.43], [1.18, 10.18, 16.76], [2.17, 13.42, 17.29], [4.87, 11.44, 17.82], [4.87, 13.98, 18.0], [2.17, 10.88, 18.53], [1.18, 12.72, 19.07], [3.88, 10.18, 19.39], [2.89, 13.42, 19.93], [0.18, 11.44, 20.41], [0.17, 13.98, 20.7], [2.87, 10.89, 21.19], [3.9, 12.66, 21.74], [1.19, 10.17, 22.08], [2.23, 13.47, 22.57], [4.99, 11.49, 23.02], [4.95, 14.04, 23.46], [2.29, 11.0, 23.88], [1.25, 12.73, 24.38], [3.7, 9.98, 24.87], [2.7, 13.72, 25.23], [0.12, 11.4, 25.64], [2.39, 2.21, 42.72], [0.95, 0.69, 41.36], [4.07, 2.21, 41.31], [1.53, 2.21, 39.6], [3.48, 0.69, 39.37], [4.99, 2.21, 38.17], [2.49, 0.68, 37.07], [0.95, 2.22, 35.87], [4.08, 0.71, 35.61], [1.55, 3.76, 34.02], [3.48, 2.23, 33.76], [5.02, 0.68, 32.56], [2.48, 2.24, 31.45], [0.96, 0.69, 30.24], [4.07, 2.23, 29.99], [1.59, 2.15, 28.35], [3.47, 3.78, 28.19], [4.86, 2.15, 27.18], [2.39, 5.26, 42.72], [0.95, 3.74, 41.36], [4.07, 5.26, 41.31], [1.53, 5.26, 39.6], [3.48, 3.74, 39.37], [4.99, 5.26, 38.17], [2.49, 3.73, 37.07], [0.95, 5.27, 35.87], [4.08, 3.76, 35.61], [1.55, 6.81, 34.02], [3.48, 5.28, 33.76], [5.02, 3.73, 32.56], [2.47, 5.26, 31.45], [0.95, 3.74, 30.19], [4.07, 5.25, 30.0], [1.55, 5.32, 28.36], [3.44, 6.8, 28.28], [4.88, 5.4, 27.12], [2.39, 8.31, 42.72], [0.95, 6.79, 41.36], [4.07, 8.31, 41.31], [1.53, 8.31, 39.6], [3.48, 6.79, 39.37], [4.99, 8.31, 38.17], [2.49, 6.78, 37.07], [0.95, 8.33, 35.87], [4.08, 6.81, 35.61], [1.55, 9.86, 34.02], [3.48, 8.33, 33.76], [5.02, 6.78, 32.56], [2.47, 8.31, 31.46], [0.93, 6.79, 30.23], [4.08, 8.32, 30.04], [1.48, 8.35, 28.32], [3.47, 9.86, 28.23], [4.88, 8.29, 26.92], [2.39, 11.36, 42.72], [0.95, 9.84, 41.36], [4.07, 11.36, 41.31], [1.53, 11.37, 39.6], [3.48, 9.84, 39.37], [4.99, 11.37, 38.17], [2.49, 9.83, 37.07], [0.95, 11.38, 35.87], [4.08, 9.86, 35.61], [1.55, 12.91, 34.02], [3.48, 11.38, 33.76], [5.02, 9.83, 32.56], [2.47, 11.37, 31.48], [0.95, 9.85, 30.24], [4.08, 11.37, 30.05], [1.6, 11.34, 28.41], [3.47, 12.89, 28.32], [4.89, 11.4, 27.24], [2.39, 14.41, 42.72], [0.95, 12.89, 41.36], [4.07, 14.42, 41.31], [1.53, 14.42, 39.6], [3.48, 12.89, 39.37], [4.99, 14.42, 38.17], [2.49, 12.88, 37.07], [0.95, 14.43, 35.87], [4.08, 12.91, 35.61], [1.55, 0.71, 34.02], [3.48, 14.43, 33.76], [5.02, 12.88, 32.56], [2.47, 14.42, 31.48], [0.94, 12.89, 30.26], [4.09, 14.42, 30.06], [1.51, 14.46, 28.38], [3.47, 0.62, 28.25], [4.96, 14.28, 26.98]], "largest_force_eV_per_A": 0.074}, "notes_on_the_results": {"warnings": ["ZrO₂'s bare levels, and so the dipole, are those of its partly filled plane, and may be far from a real surface's. So may the line-up, where the crystals hardly bond."]}, "run_times": ["structure search with the learned potential PET-MAD and D3 (216 atoms): 466 s on 16 vCPUs (AMD EPYC).", "r²SCAN+rVV10 potentials and edges of a bulk crystal in our DFT code (12 atoms): 8 s on 16 vCPUs (Intel Xeon).", "HSE06 band edges of a bulk crystal in our DFT code (12 atoms): 8 s on 16 vCPUs (AMD EPYC).", "r²SCAN+rVV10 relaxation of a slab in our DFT code, 3 runs (90 to 216 atoms): 154 to 951 s each on 16 vCPUs (AMD EPYC).", "r²SCAN+rVV10 single point of a slab in our DFT code, 3 runs (90 to 216 atoms): 48 to 275 s each on 16 vCPUs (AMD EPYC)."]}